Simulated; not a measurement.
{"formula": "LaZrGe", "space_group": "I4/mmm", "property": "a calculation that gave no result", "of": {"calculation": "magnetocrystalline anisotropy", "settings": {"functional": "r2SCAN", "self-consistent": false}}, "method": {"name": "magnetocrystalline anisotropy, for the crystal as relaxed in r²SCAN", "program": "dft"}, "notes": ["The remaining notes are on the crystal's structure and ground state.", "r²SCAN can give a metal moments that are too large, or that the real one lacks, and can choose the wrong order."], "structure": {"cell": {"a": 4.303, "c": 16.856}, "sites": [["La", "4e", 0, 0, 0.1773], ["Zr", "4c", 0, 0.5, 0], ["Ge", "4e", 0, 0, 0.3821]], "relaxed_in": "r²SCAN", "starting_structure": "a guess, made by putting other elements into a structure that a learned potential had relaxed, and scaling its cell"}, "ground_state": {"method": "r²SCAN", "program": "dft", "energy_above_hull_meV_per_atom": 38, "magnetic_order": "ferromagnetic"}, "notes_on_the_results": {"notes": ["The anisotropy is not settled, since the spins' response to spin–orbit coupling could not be solved."]}, "run_times": {"this_calculation": ["r²SCAN single point with force-theorem magnetic anisotropy, stopped by an error (6 atoms, 243 k-points, spin-polarised): 44 s on 16 vCPUs (AMD EPYC)."]}}